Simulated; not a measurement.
{"series": "Single impacts of Xe at 6.8 eV on bare Pt(111), aimed at point 15 of an evenly scattered sequence", "what_changes": "the angle from the normal", "about": "These values are gathered from the members' own records, and the series may have further members that aren't given here. A pair of members is compared in the methods that have both. The methods disagree on it if two put it in opposite orders, each by more than any stated margin, and it's otherwise too close to tell if one is within that margin. Signs are counted likewise. A percentage is null where the mean size is within the margin. Agreement between methods doesn't show that they're right.", "quantities": [{"quantity": "the share of its energy that the projectile takes away, in %", "methods_and_checks": ["Each value is from one trajectory of a neutral atom into a slab at rest, by Born–Oppenheimer dynamics in VASP in the functional that is named. In r²SCAN this method passed our check against measured scattering and trapping of noble gases on Pt and W, which doesn't test damage or sputtering. The periodic cells are small, which can change what leaves and the damage. Such cells were tested against much larger ones with Ar, on a learned potential. Where either cell lost an atom off its top, both lost as many in about 70%. The counts of broken bonds differed by 28% of their mean. Bonds are judged by distance."], "members": [{"member": "30°", "note": "In r²SCAN: The Xe is reflected, and keeps 1.95 eV (28.7% of its energy). Nothing else leaves within 346 fs. No bond is left broken or new.", "r²SCAN": 28.7}, {"member": "45°", "note": "In r²SCAN: The Xe is reflected, and keeps 3.37 eV (49.5% of its energy). Nothing else leaves within 375 fs. No bond is left broken or new.", "r²SCAN": 49.5}]}, {"quantity": "the projectile's greatest depth beneath the host's highest atom, in Å", "methods_and_checks": ["Each value is from one trajectory of a neutral atom into a slab at rest, by Born–Oppenheimer dynamics in VASP in the functional that is named. In r²SCAN this method passed our check against measured scattering and trapping of noble gases on Pt and W, which doesn't test damage or sputtering."], "members": [{"member": "30°", "r²SCAN": -1.85}, {"member": "45°", "r²SCAN": -1.95}]}, {"quantity": "the greatest kinetic energy of any of the slab's atoms, in eV", "methods_and_checks": ["Each value is from one trajectory of a neutral atom into a slab at rest, by Born–Oppenheimer dynamics in VASP in the functional that is named. In r²SCAN this method passed our check against measured scattering and trapping of noble gases on Pt and W, which doesn't test damage or sputtering."], "members": [{"member": "30°", "r²SCAN": 3.31}, {"member": "45°", "r²SCAN": 2.25}]}, {"quantity": "the potential energy at the step with the greatest force on the projectile, in eV", "methods_and_checks": ["Single points in VASP on structures from one r²SCAN trajectory for each member, counted from the slab at rest and the projectile far away. All the methods share those structures, and what an impact leaves is partly chance, so their agreement doesn't make a jump between members a trend. No such energy has been checked against a measurement."], "members": [{"member": "30°", "r²SCAN": 4.33, "r²SCAN+rVV10": 4.0, "PBEsol": 3.77, "RPBE": 5.18}, {"member": "45°", "r²SCAN": 3.32, "r²SCAN+rVV10": 2.98, "PBEsol": 2.8, "RPBE": 4.12}], "agreement": {"margin": 0.2, "all methods": {"on_each_member's_sign": {"agree": 2, "disagree": 0}, "on_each_pair's_order": {"agree": 1, "disagree": 0}}, "r²SCAN+rVV10 against r²SCAN": {"on_each_member's_sign": {"agree": 2, "disagree": 0}, "on_each_pair's_order": {"agree": 1, "disagree": 0}, "mean_difference": -0.335, "mean_absolute_difference_as_percent_of_the_mean_size": 8.8, "mean_absolute_difference_in_changes_between_members_as_percent_of_their_mean_size": 1.0}, "PBEsol against r²SCAN": {"on_each_member's_sign": {"agree": 2, "disagree": 0}, "on_each_pair's_order": {"agree": 1, "disagree": 0}, "mean_difference": -0.54, "mean_absolute_difference_as_percent_of_the_mean_size": 14.1, "mean_absolute_difference_in_changes_between_members_as_percent_of_their_mean_size": 4.0}, "RPBE against r²SCAN": {"on_each_member's_sign": {"agree": 2, "disagree": 0}, "on_each_pair's_order": {"agree": 1, "disagree": 0}, "mean_difference": 0.825, "mean_absolute_difference_as_percent_of_the_mean_size": 21.6, "mean_absolute_difference_in_changes_between_members_as_percent_of_their_mean_size": 5.0}}}]}